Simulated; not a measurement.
{"property": "local vibrational modes of a defect", "host": "cubic BN", "formula": "BN", "defect": "B on a site of N", "symbol": "B_N", "charge": "+4", "space_group_of_the_host": "F-43m", "series": ["Local modes of an atom on a site of N in cubic BN", "Local modes of B_N in cubic BN, by charge", "Local modes of B_N(+4) across hosts"], "method": "Every value is calculated by DFT, and not measured, in the plane-wave PAW program VASP 6.6.1, and is in the meta-GGA r²SCAN unless it's under another method's name. The cell has 96 sites, on the lattice of r²SCAN in our DFT code, with one mean-value k-point, a cutoff of 500 eV and the PAW files B_GW and N_GW_new. Its charge has a uniform background, and its forces no correction for that. Each run began with a rough one in PBEsol, from neutral atoms, whose mismatch in charge can set off a BRMIX warning there. The form and spin that it starts from were the lowest at this charge in HSE06, in a search of many sites, shapes and spins in our DFT code, in which this charge is stable for some Fermi levels. That leaves out states whose carrier spreads into the host's bands. Such a search misses a lower form in about 4% of cases. r²SCAN relaxed that start, and moved the light atom (B#1) by ±0.02 Å along three axes. The other force constants began as the perfect supercell's in r²SCAN, with guessed springs for new bonds. Those that a local mode needs were then calculated, by further moves along it, until at least 95% of it lay along calculated moves. That analysis is by our own code. To compare methods, the screened hybrid HSE06 and the GGAs PBEsol and RPBE were each set to relax the defect in that cell, and to move one light atom there along its stiffest axis. All keep that one lattice. Each method's own would change its values. There is no dispersion term, spin–orbit coupling, temperature or zero-point expansion of the lattice.", "lab_check": "For modes of heavier atoms, r²SCAN passed a check against 45 measured lines in semiconductors, with none in an oxide. It found no mode for one. Its harmonic values of the rest were 2.0% off on average and 9% at worst, and its changes between defects in one host were 8% off, with the right sign in 269 of the 270 that were over 3%. HSE06 was about 2% off, and PBEsol and RPBE 3 to 4% too low. Over both H and heavier atoms, 45 isotope shifts were 4.6% off. Most of the measured lines were read in abstracts, reviews and tables, and no mode in a gap of the host's bands was among them.", "known_error": "In 95 defects in oxides, nitrides and other crystals with wide gaps, a cell of about twice this size changed local modes by 0.5% on average and 2.6% at most, but for one that relaxed otherwise. A 2×2×2 k-mesh changed those of about 120 defects by 0.2% on average and 3% at most. Harder PAW files at 950 eV changed 115 defects' modes by 0.5% on average and 7% at most. Moving every atom changed three defects' by at most 0.2%. A mode near a band's edge can count as local in one cell and not in another, and one can be missed if it's weakly localised, above all in a gap, or if it lies mostly on a displaced neighbour. Under 1,000 cm⁻¹ HSE06's values, which come from its forces, are now and then rough. ", "definitions": "A local mode here lies outside the perfect crystal's phonon bands (over 1% above their top, or in a gap and 2.5% clear of them), and has at least 30% of its kinetic energy on the light atoms and their neighbours. The defect's other atoms may have modes of their own, which are given apart, and only where they were calculated and lie over 2% above the bands. The point group is that of the atoms within about 3 Å of the defect, to 0.05 Å. Modes that it makes degenerate are given as one, at their mean, since the cell's shape and its k-points can split them, and can lower the point group too. Wavenumbers are harmonic unless they're called anharmonic, and are for each element's commonest isotope. Whether a mode shows in infrared absorption or Raman scattering isn't calculated. A light atom's force constants and own wavenumbers are with every other atom held, along its three principal axes, and aren't lines of a spectrum. Its quartiles are those of the wavenumbers among which its kinetic energy along that axis is shared once all atoms move. Inside the host's bands these are rough, since they rest mostly on the perfect crystal's force constants, and are no sharp lines. A small v is a vacancy.", "notes": ["In the search this charge was not stable in r²SCAN, so it may not occur in equilibrium."], "structure_in_r²SCAN": {"shape": "One B lies between the sites, with 3 N at 1.58 Å and 6 B at 1.87 to 2.07 Å. A 4-fold site of N is empty, 1.34 Å from the B.", "point_group": "C3v", "atoms_Å": {"B#1": "0.000 0.000 0.000", "N#2": "0.979 0.987 -0.746", "N#3": "-0.746 0.988 0.979", "N#4": "0.991 -0.740 0.987", "B#5": "0.220 -1.839 0.221", "B#6": "-1.857 0.234 0.231", "B#7": "0.226 0.237 -1.857"}, "largest_force_left_eV/Å": 0.005}, "electrons_in_r²SCAN": {"net_spin_μB": 0, "least_gap_within_one_spin_at_the_k_point_eV": 3.84, "energies_of_other_net_spins_above_it_unrelaxed_eV": {"2 μB": 3.86}}, "top_of_the_host's_phonon_bands_in_r²SCAN": "1312 cm⁻¹, from the force constants of a perfect cell of 216 sites. Those lack the long-range field of the longest longitudinal optical waves, which may lie higher, or in a gap. Without that field a gap among the optical bands can also close, and a mode in it then isn't listed.", "local_modes": "In r²SCAN none was found about B#1, whose motion is shared among the host's own modes, or only weakly localised.", "light_atoms_in_r²SCAN": [{"atom": "B#1", "neighbours_Å": {"N#2": 1.578, "N#3": 1.578, "N#4": 1.583, "B#5": 1.866, "B#6": 1.885, "B#7": 1.886}, "principal_axes": [{"axis": "0.63 0.18 -0.76", "force_constant_eV/Å²": 20.1, "own_wavenumber_cm⁻¹": 705, "quartiles_cm⁻¹": [550, 570, 760]}, {"axis": "0.45 -0.88 0.16", "force_constant_eV/Å²": 19.9, "own_wavenumber_cm⁻¹": 702, "quartiles_cm⁻¹": [520, 580, 730]}, {"axis": "0.64 0.44 0.63", "force_constant_eV/Å²": 17.6, "own_wavenumber_cm⁻¹": 660, "quartiles_cm⁻¹": [530, 570, 690]}]}], "own_wavenumber_of_B#1_along_its_stiffest_axis": {"by_method_cm⁻¹": {"r²SCAN": 705, "HSE06": 733, "PBEsol": 709, "RPBE": 705}, "methods'_range_as_%_of_their_mean": 3.9}, "bonds_by_method_Å": {"mean from B#1 to N#2, N#3 and N#4": {"r²SCAN": 1.58, "HSE06": 1.57, "PBEsol": 1.582, "RPBE": 1.589}}, "host_crystal": {"primitive_cell_Å": ["1.8049 -1.8049 0.0000", "-1.8049 0.0000 -1.8049", "1.8049 1.8049 0.0000"], "supercell_matrices": {"96 sites": [[2, -2, 0], [4, 3, 3], [-2, 1, 3]]}}, "run_times": ["r²SCAN relaxation, force constants and local modes, in VASP, in the small cell (96 atoms): 584 s on 16 vCPUs (AMD EPYC).", "HSE06 relaxation and displacements, in VASP, in the small cell (96 atoms): 611 s on 16 vCPUs (AMD EPYC).", "PBEsol relaxation and displacements, in VASP, in the small cell (96 atoms): 130 s on 16 vCPUs (AMD EPYC).", "RPBE relaxation and displacements, in VASP, in the small cell (96 atoms): 133 s on 16 vCPUs (AMD EPYC).", "r²SCAN single point at another spin, in VASP, in the small cell (96 atoms): 198 s on 16 vCPUs (AMD EPYC)."]}